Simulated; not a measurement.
{"series": "Adsorption of O2 on amorphous HfO₂", "what_changes": "how the surface is ended", "about": "These values are gathered from the members' own records, and the series may have further members that aren't given here. A pair of members is compared in the methods that have both. The methods disagree on it if two put it in opposite orders, each by more than any stated margin, and it's otherwise too close to tell if one is within that margin. Signs are counted likewise. A percentage is null where the mean size is within the margin. Agreement between methods doesn't show that they're right.", "quantities": [{"quantity": "adsorption energy, in eV", "methods_and_checks": ["Plane-wave PAW DFT, with one adsorbate in a periodic slab's cell. A learned potential proposed the poses, r²SCAN+rVV10 relaxed the best, and the other functionals took its lowest structure, which they relaxed again on metals and left as it was elsewhere, so another form may be lower in them. Each value is for the lowest structure found in which the adsorbate stays whole, counted from the clean slab and the free adsorbate, and is negative for binding. A member that reacted in every start, or in effect in its lowest structure, is missing. Reactions weren't searched for and no barrier was calculated, so a member with no remark on a lower product may be only metastable too. Members can also differ in their cell, as each one's coverage shows, and unlike surfaces in their slab's thickness and in how fully they're ended."], "members": [{"member": "bare amorphous HfO₂", "note": "0.8 per nm²; O bonded to the surface's Hf at 2.46 Å; its class is unchecked against measurements", "r²SCAN+rVV10": -0.39, "rev-vdW-DF2": -0.29, "RPBE-D3": -0.13, "HSE06-D3": -0.26, "ωB97M-V": -0.33}, {"member": "amorphous HfO₂ with 6.7 F per nm²", "note": "0.8 per nm²; O bonded to the surface's Hf at 2.79 Å, reaching below the outermost atoms; counted from a metastable form of the clean slab; its class is unchecked against measurements", "r²SCAN+rVV10": -0.3, "rev-vdW-DF2": -0.21, "RPBE-D3": -0.15, "HSE06-D3": -0.22, "ωB97M-V": -0.28}, {"member": "amorphous HfO₂ with 6.7 OH per nm²", "note": "0.8 per nm²; O partly bonded to the surface's Hf at 2.95 Å, reaching below the outermost atoms; its class is unchecked against measurements", "r²SCAN+rVV10": -0.28, "rev-vdW-DF2": -0.2, "RPBE-D3": -0.16, "HSE06-D3": -0.21, "ωB97M-V": -0.27}], "agreement": {"margin": 0.05, "all methods": {"on_each_member's_sign": {"agree": 3, "disagree": 0}, "on_each_pair's_order": {"agree": 0, "disagree": 0, "too_close_to_tell": 3}}, "rev-vdW-DF2 against r²SCAN+rVV10": {"on_each_member's_sign": {"agree": 3, "disagree": 0}, "on_each_pair's_order": {"agree": 2, "disagree": 0, "too_close_to_tell": 1}, "mean_difference": 0.09, "mean_absolute_difference_as_percent_of_the_mean_size": 27.8, "mean_absolute_difference_in_changes_between_members_as_percent_of_their_mean_size": 18.2}, "RPBE-D3 against r²SCAN+rVV10": {"on_each_member's_sign": {"agree": 3, "disagree": 0}, "on_each_pair's_order": {"agree": 0, "disagree": 0, "too_close_to_tell": 3}, "mean_difference": 0.177, "mean_absolute_difference_as_percent_of_the_mean_size": 54.6, "mean_absolute_difference_in_changes_between_members_as_percent_of_their_mean_size": 127.3}, "HSE06-D3 against r²SCAN+rVV10": {"on_each_member's_sign": {"agree": 3, "disagree": 0}, "on_each_pair's_order": {"agree": 0, "disagree": 0, "too_close_to_tell": 3}, "mean_difference": 0.0933, "mean_absolute_difference_as_percent_of_the_mean_size": 28.9, "mean_absolute_difference_in_changes_between_members_as_percent_of_their_mean_size": 54.5}, "ωB97M-V against r²SCAN+rVV10": {"on_each_member's_sign": {"agree": 3, "disagree": 0}, "on_each_pair's_order": {"agree": 1, "disagree": 0, "too_close_to_tell": 2}, "mean_difference": 0.03, "mean_absolute_difference_as_percent_of_the_mean_size": 9.3, "mean_absolute_difference_in_changes_between_members_as_percent_of_their_mean_size": 45.5}}}]}